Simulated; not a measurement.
{"property": "wetting of a surface by a metal: the energies of its first pseudomorphic layers", "metal": "Nb", "substrate": "Ag(100)", "series": ["Whole layers on Ag(100), by the metal", "Whole layers of Nb, by the substrate"], "slab": "The slab was cut from the bulk crystal, and its lowest 2 atoms are held. Its cell has 9 atoms.", "method": "Plane-wave PAW DFT, with a dipole correction, a 17×17 k-mesh and 0.15 eV of Gaussian smearing, from which the energies are extrapolated to none. r²SCAN+rVV10 (cutoff 450 eV) chose the structures. PBEsol (420 eV), rev-vdW-DF2 (420 eV) and RPBE (420 eV) relaxed those again wherever they give a value, with no wider search. Each of these has its own lattice constant. In the DFT code each final energy had a search for lower electronic states with collinear spins, which doesn't try every magnetic order. There is no spin–orbit, zero-point or thermal term, and no vibrations were calculated. The free atom is in each method's lowest state, which needn't be the real atom's.", "search": "Each layer has one atom in the face's smallest cell. It was relaxed from each deep hollow of the best stack so far. Each method then relaxed the best again from a shifted start with no symmetry, while the other places may be saddles. The buried layer began as the first, with its atom and the substrate's top one swapped. The face's smallest cell allows nothing with a longer period, such as a slightly denser or looser layer, a dislocation, a ripple, or an alloy or antiferromagnetic order within a layer, any of which could lie lower. The clean face is unreconstructed too, which favours wetting where the real one reconstructs.", "definitions": "A layer's energy is the best stack's with it less the best without it, for each atom, over the unstrained bulk metal. If the first is negative, a whole layer is lower than large islands on this bare surface, so the metal wets it in equilibrium. If it's positive, this pseudomorphic layer alone doesn't wet.", "known_errors": "This method missed our own mark against measurements. In r²SCAN+rVV10 the first layer's sign gave the observed growth in 29 of 35 pairs, and wrongly said 'wets' in 1 and 'does not wet' in 5, while guessing that metals alone are wetted gets 29. Most of the latter misses are cobalt's. Real growth needn't be in equilibrium, and no nitride or carbide was among those pairs. On twelve of their own faces, metals' layers, which should be zero, were within 0.04 eV of it (about 1% of their cohesive energies). The smallest cell can hold a layer that isn't stable. Growing a stack layer by layer can miss a lower one. ", "doubts": ["Some of these results are doubtful; see the notes after them."], "layers'_energies_over_the_bulk_metal_eV": {"layer 1": {"r²SCAN+rVV10": 1.37, "PBEsol": 1.32, "rev-vdW-DF2": 1.39, "RPBE": 1.55}, "layer 2": {"r²SCAN+rVV10": -0.29, "PBEsol": -0.27, "rev-vdW-DF2": -0.27, "RPBE": -0.32}, "layer 3": {"r²SCAN+rVV10": 0.28, "PBEsol": 0.29, "rev-vdW-DF2": 0.3, "RPBE": 0.32}}, "agreement_on_the_sign": {"layer 1": "all 4 methods agree", "layer 2": "all 4 methods agree", "layer 3": "all 4 methods agree"}, "first_layer's_change_of_the_surface_energy_J_per_m2": {"r²SCAN+rVV10": 2.64, "PBEsol": 2.58, "rev-vdW-DF2": 2.63, "RPBE": 2.8}, "first_layer's_binding_against_free_atoms_eV": {"r²SCAN+rVV10": 5.39, "PBEsol": 6.38, "rev-vdW-DF2": 5.96, "RPBE": 4.84}, "first_layer_buried_under_the_substrate's_top_layer_over_lying_on_it_eV": {"r²SCAN+rVV10": -0.65, "PBEsol": -0.73, "rev-vdW-DF2": -0.75, "RPBE": -0.81}, "free_atom's_unpaired_electrons": {"r²SCAN+rVV10": 5.0, "PBEsol": 5.0, "rev-vdW-DF2": 5.0, "RPBE": 5.0}, "bulk_metal_cohesive_energy_eV": {"r²SCAN+rVV10": 6.76, "PBEsol": 7.7, "rev-vdW-DF2": 7.34, "RPBE": 6.39}, "in_r²SCAN+rVV10": {"surface_cell_ang": [[2.883, 0.0], [0.0, 2.883]], "bulk_metal": "bcc, with a = 3.294 Å", "principal_strains_of_the_layers_percent": {"against its own bcc (100)": [-12.5, -12.5], "against fcc (100) at the same volume per atom": [-1.8, -1.8]}, "clean_slab": {"work_function_eV": 4.29}, "with 1 layer": {"neighbours_beneath_from_the_first_layer_up": ["4 Ag at 2.93 Å, and straight above Ag at a depth of 4.14 Å"], "bader_charges_from_the_first_layer_up_e": [0.34], "Hirshfeld_moments_from_the_first_layer_up_muB": [0.33], "top_layer's_d_band_centre_within_-10_to_8_eV_of_the_Fermi_level_eV": 0.62, "work_function_eV": 4.71, "atoms_ang": ["Ag 0.000 0.000 2.000", "Ag 1.441 1.441 4.038", "Ag 0.000 0.000 6.085", "Ag 1.441 1.441 8.131", "Ag 0.000 0.000 10.171", "Ag 1.441 1.441 12.214", "Ag 0.000 0.000 14.256", "Ag 1.441 1.441 16.292", "Ag 0.000 0.000 18.330", "Nb 1.441 1.441 20.430"]}, "with 2 layers": {"neighbours_beneath_from_the_first_layer_up": ["4 Ag at 2.97 Å, and straight above Ag at a depth of 4.22 Å", "4 Nb at 3.00 Å, and straight above Ag at a depth of 4.36 Å"], "bader_charges_from_the_first_layer_up_e": [0.43, -0.06], "Hirshfeld_moments_from_the_first_layer_up_muB": [0.0, 0.0], "top_layer's_d_band_centre_within_-10_to_8_eV_of_the_Fermi_level_eV": 0.79, "work_function_eV": 4.64, "atoms_ang": ["Ag 0.000 0.000 2.000", "Ag 1.441 1.441 4.038", "Ag 0.000 0.000 6.087", "Ag 1.442 1.442 8.134", "Ag 0.000 0.000 10.177", "Ag 1.442 1.442 12.221", "Ag 0.000 0.000 14.261", "Ag 1.442 1.442 16.305", "Ag 0.000 0.000 18.359", "Nb 1.442 1.442 20.523", "Nb 2.883 2.883 22.718"]}, "with 3 layers": {"neighbours_beneath_from_the_first_layer_up": ["4 Ag at 2.97 Å, and straight above Ag at a depth of 4.21 Å", "4 Nb at 3.07 Å, and straight above Ag at a depth of 4.46 Å", "4 Nb at 3.02 Å, and straight above Nb at a depth of 4.53 Å"], "bader_charges_from_the_first_layer_up_e": [0.3, 0.21, -0.14], "Hirshfeld_moments_from_the_first_layer_up_muB": [0.0, 0.0, 0.0], "top_layer's_d_band_centre_within_-10_to_8_eV_of_the_Fermi_level_eV": 0.86, "work_function_eV": 4.66, "atoms_ang": ["Ag 0.000 0.000 2.000", "Ag 1.441 1.441 4.038", "Ag 0.000 0.000 6.087", "Ag 1.442 1.442 8.134", "Ag 0.000 0.000 10.178", "Ag 1.442 1.442 12.226", "Ag 0.000 0.000 14.267", "Ag 1.442 1.442 16.312", "Ag 0.001 0.001 18.363", "Nb 1.443 1.443 20.526", "Nb 2.884 2.884 22.824", "Nb 4.326 4.326 25.051"]}, "with the buried layer": {"top_atoms_ang": ["Ag 0.000 0.000 14.262", "Ag 1.441 1.441 16.308", "Nb 0.000 0.000 18.446", "Ag 1.441 1.441 20.534"]}}, "notes_on_the_results": {"doubts": ["The program questioned the state or energy of the free atom in PBEsol (fractionally_occupied_shell) and the free atom in rev-vdW-DF2 (fractionally_occupied_shell).", "With the stack of 2, a layer moved from r²SCAN+rVV10's structure by 0.5 Å in rev-vdW-DF2 and 0.6 Å in RPBE, so that energy is of another structure, which also affects any that is counted from it.", "With the stack of 3, a layer moved from r²SCAN+rVV10's structure by 0.4 Å in rev-vdW-DF2 and 0.6 Å in RPBE, so that energy is of another structure, which also affects any that is counted from it."]}, "run_times": ["r²SCAN+rVV10 relaxation of a bulk metal in the DFT code, 2 runs (1 atoms): 8 to 10 s each on 8 vCPUs (AMD EPYC).", "r²SCAN+rVV10 relaxation of a clean slab (9 atoms): 79 s on 16 vCPUs (AMD EPYC).", "r²SCAN+rVV10 relaxation of whole layers, with the search for lower states, in the DFT code, 8 runs (10 to 12 atoms): 149 to 560 s each on 8 vCPUs (AMD EPYC).", "r²SCAN+rVV10 relaxation of whole layers from a shifted start, with no symmetry, in the DFT code, 8 runs (10 to 12 atoms): 106 to 305 s each on 8 vCPUs (AMD EPYC, Intel Xeon).", "PBEsol relaxation of a bulk metal in the DFT code, 2 runs (1 atoms): 8 s each on 8 vCPUs (AMD EPYC).", "PBEsol relaxation of a clean slab (9 atoms): 8 s on 16 vCPUs (AMD EPYC).", "PBEsol relaxation of whole layers, with the search for lower states, in the DFT code, 4 runs (10 to 12 atoms): 111 to 174 s each on 8 vCPUs (AMD EPYC).", "PBEsol relaxation of whole layers from a shifted start, with no symmetry, in the DFT code, 4 runs (10 to 12 atoms): 70 to 182 s each on 8 vCPUs (AMD EPYC).", "rev-vdW-DF2 relaxation of a bulk metal in the DFT code, 2 runs (1 atoms): 6 to 9 s each on 8 vCPUs (AMD EPYC).", "rev-vdW-DF2 relaxation of a clean slab (9 atoms): 9 s on 16 vCPUs (AMD EPYC).", "rev-vdW-DF2 relaxation of whole layers, with the search for lower states, in the DFT code, 5 runs (10 to 12 atoms): 125 to 284 s each on 8 vCPUs (AMD EPYC).", "rev-vdW-DF2 relaxation of whole layers from a shifted start, with no symmetry, in the DFT code, 4 runs (10 to 12 atoms): 67 to 120 s each on 8 vCPUs (AMD EPYC).", "RPBE relaxation of a bulk metal in the DFT code, 2 runs (1 atoms): 8 s each on 8 vCPUs (AMD EPYC).", "RPBE relaxation of a clean slab (9 atoms): 9 s on 16 vCPUs (AMD EPYC).", "RPBE relaxation of whole layers, with the search for lower states, in the DFT code, 4 runs (10 to 12 atoms): 125 to 307 s each on 8 vCPUs (AMD EPYC).", "RPBE relaxation of whole layers from a shifted start, with no symmetry, in the DFT code, 4 runs (10 to 12 atoms): 73 to 158 s each on 8 vCPUs (AMD EPYC).", "r²SCAN+rVV10 single point of a clean slab, with the search for lower states, in the DFT code (9 atoms): 64 s on 16 vCPUs (AMD EPYC).", "r²SCAN+rVV10 states of a free atom in the DFT code (1 atoms): 89 s on 8 vCPUs (AMD EPYC).", "PBEsol single point of a clean slab, with the search for lower states, in the DFT code (9 atoms): 35 s on 16 vCPUs (AMD EPYC).", "PBEsol states of a free atom in the DFT code (1 atoms): 28 s on 8 vCPUs (AMD EPYC).", "rev-vdW-DF2 single point of a clean slab, with the search for lower states, in the DFT code (9 atoms): 39 s on 16 vCPUs (AMD EPYC).", "rev-vdW-DF2 states of a free atom in the DFT code (1 atoms): 267 s on 8 vCPUs (AMD EPYC).", "RPBE single point of a clean slab, with the search for lower states, in the DFT code (9 atoms): 39 s on 16 vCPUs (AMD EPYC).", "RPBE states of a free atom in the DFT code (1 atoms): 17 s on 8 vCPUs (AMD EPYC)."]}